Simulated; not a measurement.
{"material": "P6₃/mmc La(0001) on R-3m RbTbSe₂(0001)", "family": "metals on semiconductors and insulators", "design": {"substrate": "RbTbSe2", "film": "La", "fit": 1}, "method": "One abrupt interface between two stoichiometric slabs in vacuum, at 0 K, with the film strained to the substrate. Indices are on the axes of each space group's standard setting. Each crystal was relaxed beforehand in r²SCAN+rVV10 in VASP. The learned potential PET-MAD ranked its faces and endings, and with D3 chose the arrangement, and but for magnetic metals and some other magnets set the film's thinning and inner displacements and each slab's far face, which DFT holds as they are. r²SCAN+rVV10 in our DFT code (PAW, 480 eV, dipole correction) relaxed up to 6 Å on each side of the interface, and the same atoms of each slab alone, for up to three pairs of endings. The values are those of the pair with the highest work of separation less the cost of its two cuts, which is the potential's less what the bare slabs gain in DFT. Band edges are those of the unstrained bulk crystals in HSE06, plus any spin–orbit shift from r²SCAN in VASP, lined up by the atoms' potentials in each slab's middle, and followed to the interface along any field there.", "check_against_measurements": {"summary": "The barriers were compared with published measurements on 249 pairs, whatever face was measured and with a pair's two barriers related by its measured gap, and were 0.45 eV off for electrons and 0.53 for holes (root mean square), with the largest misses on wide gaps. Their differences between two substrates under one metal beat predicting none, though for electrons only narrowly without the gaps of over 5 eV, but those between two metals on one substrate didn't: they were 0.44 eV off against 0.38, though 70% of those measured at 0.2 eV or more had the right sign. The works were compared with those of 62 pairs, mostly from liquid drops on ceramics or glass and then raised by 28% (the median by which the solid metals' calculated surface energies exceed their liquids' measured surface tensions), and were 0.76 J/m² too high on average, most of all on nitrides, SiC and diamond, and their differences were worse than predicting none (1.04 against 0.54 J/m²). The dipole is unchecked. Where two metals' barriers were calculated to differ by 0.65 eV or more, the measured difference was typically a third of that, so a ranking of metals is the calculation's, and may not hold in real contacts. The 25 electron barriers that were calculated at 0.6 eV or less, with 1.5 eV or more for holes, were 0.5 eV too low on average. About a fifth of the library was added after this comparison: most of its magnets, ordered alloys and semimetals, every crystal of over 24 atoms, and those with Pr, Nd or a noble gas. Eleven electron barriers with those metals, seven of them Cr's, were then 0.77 eV off, or 0.43 without Cr on BN, which was 2.2 eV too low. Three more were stopped unfinished.", "properties": {"electron barrier": {"bar": "missed, with an error in a change of substrate of 0.63 eV, against a bar of 0.40 and 1.31 for predicting no change", "least_change_taken_as_resolved": "0.65 eV"}, "hole barrier": {"bar": "missed, with an error in a change of substrate of 0.80 eV, against a bar of 0.40 and 1.71 for predicting no change", "least_change_taken_as_resolved": "0.8 eV"}}, "failed": {"a barrier's change between two metals on one substrate": "an error of 0.44 eV, against a bar of 0.40 and 0.38 for predicting no change", "work of separation": "an error in a change of 1.04 J/m², against a bar of 0.45 and 0.54 for predicting no change"}}, "known_limit": "Against measurements of liquid metals on crystals with a gap, this method's works of separation did worse than predicting no change. They are those of ideal, clean faces, and can be many times the measured ones, above all on diamond, SiC and nitrides. Where our DFT code holds a lanthanide's 4f shell in the core, it uses pslibrary's PAW files with an added f projector. That projector was set by agreement with VASP, so a repeat in VASP isn't wholly independent.", "warnings": ["The 4f electrons of Tb are held in the core, as for a trivalent atom, by pslibrary's PAW files with an added f projector that was set by agreement with VASP.", "Nothing tests how far the two crystals would react in time, or whether this interface could be grown. Other faces, endings or oxygen contents can give very different values."], "caution": "Some of these results are doubtful; see the notes after them.", "substrate": {"formula": "RbTbSe2", "space_group": "R-3m", "lattice_lengths_A": [4.215, 4.215, 23.7], "face": "(0001)", "cells_in_the_ending": 2, "outer_planes_before_relaxing": "Rb, Se₂ at 2.4 Å", "on_the_relaxed_bare_face": "each element's outermost atom lies at a depth of 0.0 Å for Rb, 2.0 Å for Se and 3.6 Å for Tb", "hse06_gap_eV": 2.54, "r2scan_rvv10_gap_without_spin_orbit_coupling_eV": 2.22, "spin_orbit_coupling_included": true, "bare_ionisation_energy_eV": 1.93, "bare_electron_affinity_eV": -0.61}, "film": {"formula": "La", "space_group": "P6_3/mmc", "lattice_lengths_A": [3.75, 3.75, 11.956], "face": "(0001)", "cells_in_the_ending": 1, "outer_planes_before_relaxing": "La, La at 3.0 Å", "note": "The lattice lengths are the unstrained crystal's, and the bare levels the strained film's.", "bare_work_function_eV": 3.4}, "fit": "8 cells of La(0001) on 6 of RbTbSe₂(0001), with [11-20] along [1-100], in 92.3 Å² and 104 atoms; the film is strained by −2.7% and −2.7% in the plane and +3.8% along its normal", "values": {"electron_barrier_eV": 2.44, "hole_barrier_eV": 0.1, "work_of_separation_J_per_m2": 0.19, "shortest_distance_across_A": 4.15, "interface_dipole_eV": 1.57}, "standard_errors": {"electron_barrier_eV": 0.2, "hole_barrier_eV": 0.2, "interface_dipole_eV": 0.2}, "definitions": {"electron_barrier_eV": "The substrate's conduction edge less the Fermi level.", "hole_barrier_eV": "The Fermi level less the substrate's valence edge.", "work_of_separation_J_per_m2": "The energy to part the interface into two relaxed slabs, with the film still strained.", "shortest_distance_across_A": "The shortest distance between an atom of the substrate and one of the film.", "interface_dipole_eV": "How far joining raises the film's levels against the substrate's, from where a common vacuum level puts them.", "standard_errors": "Rough allowances for tied endings, a field in a slab, charge in r²SCAN's bands or a semimetal's gap on the k-mesh. They aren't statistical, and leave out the method's own error."}, "search": ["the learned potential PET-MAD, with D3's dispersion, relaxed 32 placings, and has a work of separation of 0.28 J/m² for this one", "RbTbSe₂(0001) is made neutral by a partly filled outer plane, and ends, before relaxing and in 2 cells of its face, in Rb, Se₂ at 2.4 Å", "La ends, before relaxing and in one cell of its face, in La, La at 3.0 Å", "the potential has no spin, and was given Y in place of Tb"], "other_endings": [], "bonding": "shortest distance across 4.15 Å (La–Rb, the film's atom first); contacts within 1.17 times their covalent radii and 0.7 Å of both atoms' shortest: La–Rb 7.6 per nm² at 4.15–4.83 Å", "structure": {"cell_A": [[-6.323, -3.65, 0.0], [6.323, -10.951, 0.0], [0.0, 0.0, 50.4]], "symbols": "Rb Se Se Tb Tb Se Se Rb Rb Se Se Tb Tb Se Se Rb Rb Se Se Tb Tb Se Se Rb Rb Se Se Tb Tb Se Se Rb Rb Se Se Tb Tb Se Se Rb Rb Se Se Tb Tb Se Se Rb Rb Se Se Tb Tb Se Se Rb Rb Se Se Tb Tb Se Se Rb Rb Se Se Tb Tb Se Se Rb La La La La La La La La La La La La La La La La La La La La La La La La La La La La La La La La", "substrate_atoms": 72, "positions_from_the_learned_potential_A": [[-0.02, -7.32, 7.44], [-2.12, -8.52, 9.55], [0.01, -4.86, 9.54], [2.12, -6.08, 11.09], [-2.13, -6.1, 11.11], [0.0, -7.3, 12.66], [-4.22, -7.3, 12.66], [0.0, -4.87, 15.05], [-2.11, -8.52, 15.05], [-2.11, -6.08, 17.43], [2.11, -6.08, 17.43], [-4.22, -7.3, 19.0], [-0.0, -7.3, 19.0], [0.0, -4.87, 20.56], [-2.11, -8.52, 20.56], [2.11, -6.08, 22.95], [-2.11, -6.08, 22.95], [0.0, -7.31, 25.29], [-4.2, -7.31, 25.27], [-2.13, -8.54, 26.88], [0.02, -4.87, 26.86], [2.11, -6.07, 28.45], [-2.12, -6.07, 28.37], [-0.09, -7.33, 30.53], [-2.13, -3.67, 7.44], [-4.22, -4.87, 9.55], [-2.1, -1.21, 9.54], [0.01, -2.43, 11.09], [-4.24, -2.45, 11.11], [-2.11, -3.65, 12.66], [-6.32, -3.65, 12.66], [-2.11, -1.22, 15.05], [-4.22, -4.87, 15.05], [-4.22, -2.43, 17.43], [-0.0, -2.43, 17.43], [-6.32, -3.65, 19.0], [-2.11, -3.65, 19.0], [-2.11, -1.22, 20.56], [-4.22, -4.87, 20.56], [0.0, -2.43, 22.95], [-4.22, -2.43, 22.95], [-2.11, -3.66, 25.27], [0.01, -14.59, 25.26], [-4.24, -4.89, 26.86], [-2.09, -1.21, 26.84], [0.01, -2.43, 28.36], [-4.21, -2.44, 28.37], [-2.09, -3.63, 30.53], [2.09, -10.97, 7.44], [-0.01, -12.17, 9.55], [2.11, -8.51, 9.54], [4.23, -9.73, 11.09], [-0.02, -9.75, 11.11], [2.11, -10.95, 12.66], [-2.11, -10.95, 12.66], [2.11, -8.52, 15.05], [-0.0, -12.17, 15.05], [-0.0, -9.73, 17.43], [4.22, -9.73, 17.43], [-2.11, -10.95, 19.0], [2.11, -10.95, 19.0], [2.11, -8.52, 20.56], [0.0, -12.17, 20.56], [4.22, -9.73, 22.95], [-0.0, -9.73, 22.95], [2.1, -10.95, 25.28], [-2.11, -10.95, 25.28], [-0.01, -12.19, 26.87], [2.14, -8.51, 26.88], [4.24, -9.75, 28.41], [-0.01, -9.74, 28.38], [2.09, -10.97, 30.52], [4.77, -8.8, 42.96], [5.82, -10.63, 40.07], [3.86, -10.74, 36.86], [5.88, -10.73, 33.51], [-1.56, -8.8, 42.96], [-0.5, -10.63, 40.07], [3.73, -6.93, 36.78], [-0.52, -10.75, 34.18], [1.61, -10.63, 42.96], [2.66, -12.45, 40.07], [0.5, -12.73, 36.88], [2.75, -12.66, 34.47], [1.61, -6.98, 42.96], [2.66, -8.8, 40.07], [0.65, -9.06, 37.11], [2.72, -8.8, 34.26], [1.61, -3.33, 42.96], [2.66, -5.15, 40.07], [0.75, -5.3, 36.94], [2.73, -5.33, 33.36], [-4.72, -3.33, 42.96], [-3.66, -5.15, 40.07], [0.54, -1.41, 36.83], [-3.74, -5.38, 34.09], [-1.56, -5.15, 42.96], [-0.5, -6.98, 40.07], [-2.81, -7.26, 36.89], [-0.5, -7.1, 34.58], [-1.56, -1.5, 42.96], [-0.5, -3.33, 40.07], [-2.43, -3.66, 36.98], [-0.11, -3.35, 34.24]], "relaxed_positions_A": [[-0.02, -7.32, 7.44], [-2.12, -8.52, 9.55], [0.01, -4.86, 9.54], [2.12, -6.08, 11.09], [-2.13, -6.1, 11.11], [0.0, -7.3, 12.66], [-4.22, -7.3, 12.66], [0.0, -4.87, 15.05], [-2.11, -8.52, 15.05], [-2.11, -6.08, 17.43], [2.11, -6.08, 17.43], [-4.22, -7.3, 19.0], [0.0, -7.3, 19.0], [0.0, -4.87, 20.56], [-2.11, -8.52, 20.56], [2.11, -6.08, 22.95], [-2.11, -6.08, 22.95], [-0.01, -7.3, 25.34], [-4.21, -7.3, 25.32], [-2.13, -8.53, 26.91], [0.02, -4.86, 26.9], [2.12, -6.08, 28.46], [-2.12, -6.09, 28.44], [-0.01, -7.3, 30.56], [-2.13, -3.67, 7.44], [-4.22, -4.87, 9.55], [-2.1, -1.21, 9.54], [0.01, -2.43, 11.09], [-4.24, -2.45, 11.11], [-2.11, -3.65, 12.66], [-6.32, -3.65, 12.66], [-2.11, -1.22, 15.05], [-4.22, -4.87, 15.05], [-4.22, -2.43, 17.43], [0.0, -2.43, 17.43], [-6.32, -3.65, 19.0], [-2.11, -3.65, 19.0], [-2.11, -1.22, 20.56], [-4.22, -4.87, 20.56], [0.0, -2.43, 22.95], [-4.22, -2.43, 22.95], [-2.11, -3.65, 25.33], [0.0, -14.6, 25.32], [-4.24, -4.88, 26.9], [-2.09, -1.21, 26.9], [0.01, -2.43, 28.45], [-4.23, -2.44, 28.44], [-2.11, -3.65, 30.55], [2.09, -10.97, 7.44], [-0.01, -12.17, 9.55], [2.11, -8.51, 9.54], [4.23, -9.73, 11.09], [-0.02, -9.75, 11.11], [2.11, -10.95, 12.66], [-2.11, -10.95, 12.66], [2.11, -8.52, 15.05], [0.0, -12.17, 15.05], [0.0, -9.73, 17.43], [4.22, -9.73, 17.43], [-2.11, -10.95, 19.0], [2.11, -10.95, 19.0], [2.11, -8.52, 20.56], [0.0, -12.17, 20.56], [4.22, -9.73, 22.95], [0.0, -9.73, 22.95], [2.1, -10.95, 25.33], [-2.11, -10.95, 25.33], [-0.02, -12.18, 26.9], [2.12, -8.51, 26.9], [4.23, -9.73, 28.46], [-0.01, -9.74, 28.45], [2.11, -10.96, 30.55], [5.03, -8.81, 43.43], [6.08, -10.64, 40.53], [4.07, -10.75, 37.41], [6.06, -10.6, 34.42], [-1.3, -8.81, 43.43], [-0.24, -10.64, 40.53], [4.05, -7.11, 37.37], [-0.22, -10.55, 34.58], [1.86, -10.64, 43.43], [2.92, -12.46, 40.53], [0.86, -12.6, 37.4], [2.92, -12.45, 34.68], [1.86, -6.99, 43.43], [2.92, -8.81, 40.53], [0.88, -8.94, 37.47], [2.84, -8.79, 34.59], [1.86, -3.34, 43.43], [2.92, -5.16, 40.53], [0.92, -5.27, 37.43], [2.89, -5.12, 34.44], [-4.46, -3.34, 43.43], [-3.4, -5.16, 40.53], [0.88, -1.63, 37.37], [-3.38, -5.1, 34.6], [-1.3, -5.16, 43.43], [-0.24, -6.99, 40.53], [-2.31, -7.14, 37.42], [-0.26, -6.95, 34.68], [-1.3, -1.51, 43.43], [-0.24, -3.34, 40.53], [-2.28, -3.47, 37.48], [-0.31, -3.33, 34.61]], "largest_force_eV_per_A": 0.043}, "notes_on_the_results": {"warnings": ["RbTbSe₂'s bare levels, and so the dipole, are those of its partly filled plane, and may be far from a real surface's. So may the line-up, where the crystals hardly bond.", "The Fermi level has reached r²SCAN's own valence band, whose carriers hold it back, so the barriers are less sure. The edges are read just behind the relaxed atoms."]}, "run_times": ["structure search with the learned potential PET-MAD and D3 (104 atoms): 139 s on 16 vCPUs (AMD EPYC).", "r²SCAN+rVV10 potentials and edges of a bulk crystal in our DFT code (4 atoms): 6 s on 16 vCPUs (AMD EPYC).", "HSE06 band edges of a bulk crystal in our DFT code (4 atoms): 34 s on 16 vCPUs (AMD EPYC).", "r²SCAN+rVV10 relaxation of a slab in our DFT code, 3 runs (72 to 104 atoms): 93 to 1,536 s each on 16 vCPUs (AMD EPYC, Intel Xeon).", "r²SCAN+rVV10 single point of a slab in our DFT code (104 atoms): 833 s on 60 vCPUs (Intel Xeon).", "r²SCAN+rVV10 single point of a slab in our DFT code (72 atoms): 216 s on 16 vCPUs (Intel Xeon).", "r²SCAN+rVV10 relaxation of a slab in our DFT code (32 atoms): 431 s on 16 vCPUs (AMD EPYC).", "r²SCAN+rVV10 single point of a slab in our DFT code (32 atoms): 305 s on 16 vCPUs (Intel Xeon)."]}